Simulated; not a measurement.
{"reaction": "RuF5 + SiCl3 → RuF4 + SiCl3F", "what": "Abstraction in the gas: SiCl3 takes F from Ru.", "about": "One reaction of two uncharged molecules in the gas. The first is a precursor for atomic layer or chemical vapour deposition, a fragment of one or the product of its earlier exchanges, and the other a co-reactant, etchant, by-product or radical that it may meet. Such reactions run where doses overlap, and are only analogues of those on a surface. The reaction was listed by rule, so the same pair may react faster in another way, and its molecules may never have been made. Each is taken as a monomer, though some, such as BH3 and many of Al's, dimerise. Formulas show which atoms are joined, and no multiple bonds.", "method": {"program": "PySCF 2.15.1, in Gaussian basis sets with density fitting. Elements beyond Kr have scalar-relativistic core potentials, and lighter ones no relativity.", "search": "The learned potential OrbMol-v2 searched each molecule's shapes, conformers and spins. It sought the path from random guesses with the bonds half made, and by drawing the free molecules together, and followed each saddle down on both sides. Isomers of one complex are taken to interconvert freely.", "structures": "The lowest few forms of each molecule and the lowest path's saddles were relaxed in ωB97X-D3(BJ), in def2-TZVP with def2-SVP on C and H. So were that path's intermediates, and the reactants' complex and the deepest one where the potential binds them by over 34 kJ/mol, in one whole spin. That functional also gave the harmonic vibrations (by finite differences), the dipoles, the Mayer bond orders and the Hirshfeld charges, whose free atoms are spherical, spin-restricted Hartree–Fock ones.", "energies": "Single points on those structures in def2-TZVPD, with no counterpoise correction. ωB97M-V is the main method, and each molecule has the spin that is lowest in it. Open shells are unrestricted, and so is a singlet saddle, pair's complex or molecule with a partly filled d shell, where ωB97X-D3(BJ) finds that lower. Those states were tested for stability only in that functional, from which the others start. The d⁰ molecules of Cr, Ru and Os were tested too, unless a doubt says otherwise, but are taken as open shells only where all four functionals prefer that by 8 kJ/mol or more, since exact exchange favours it. Other singlet molecules are restricted and untested. r²SCAN has no exact exchange, and usually puts barriers too low. Spin–orbit coupling is left out, but for the levels of free O, OH and halogen atoms, which are from separate first-order PBE0 runs in our DFT code.", "CCSD(T)": "On restricted Hartree–Fock orbitals with a frozen core, in def2-TZVPP, plus MP2's change on going to def2-QZVPP. It isn't extrapolated to a complete basis. Transition metals' outer s and p shells, and the d shells of Ga to Br and In to I, are correlated in these valence bases with no counterpoise correction, which overbinds their saddles and complexes (by up to 26 kJ/mol, or 39%, in a few tests in MP2).", "thermal_terms": "Ideal gases at 1 bar, of rigid rotors with unscaled harmonic vibrations, each in one conformer. The entropy of modes under about 100 cm⁻¹ is damped by Grimme's formula. All the methods share these terms.", "rates": "Transition-state theory from the free reactants over each saddle, with Eckart's tunnelling. That is in series with their meeting, as hard spheres 5 Å across, and with the products' parting, by detailed balance with such a meeting (or for a single product, with its falling apart at kT/h). They're forward rates, in the limit of high pressure, with any complex in a steady state. An error of 10 kJ/mol changes one eightfold at 300 °C. The shared entropies' error can be tenfold too, and isn't in the spread."}, "known_errors": ["Against measurements on small molecules, ωB97M-V missed three of our five marks. Its reaction enthalpies are off by 7 kJ/mol on average (8%) in 27 cases with no transition metal, which passed, and by 20 (24%) in 14 with one, which missed. Its 16 rates of abstraction are off threefold on average, which passed. Its 12 other rates are off twentyfold, and their changes between like cases by 106%, which missed. The worst are its only two of transition metals: Ti(NMe2)4 with NH3 is ten million times too slow, for no known reason, and Fe(CO)4 with H2, which changes spin, 20,000 times too fast. Its 20 activation energies are off by 7 kJ/mol (42%), which missed. In that order CCSD(T), which lacks that Ti case, is off by 6%, 16%, elevenfold, eightfold and 21%. Four more cases have no calculated rate. Nearly all the rates are of silanes and germanes, and none is of Mo, W, Ru, Rh or Ir, nor of an exchange between centres, a silylation, an addition to an oxo or a transfer of O.", "In 47 random cases with a rate, most of them small, a separate search from other random starts gave one over ten times higher in 1 (2%), by 300,000 times, and over ten times lower in 2.", "DFT refines only the potential's lowest saddle for a stage, unless that fails. "], "molecules": {"RuF5": {"spin": "quartet", "reacting_bonds": ["Ru–F 1.83 Å, order 0.89"], "charges_e": ["Ru +1.02"], "dipole_D": 0.68, "symmetry_number": 4}, "SiCl3": {"spin": "doublet", "dipole_D": 0.59, "symmetry_number": 3}, "RuF4": {"spin": "quintet", "charges_e": ["Ru +0.99"], "dipole_D": 0.0, "symmetry_number": 4}, "SiCl3F": {"spin": "singlet", "reacting_bonds": ["Si–F 1.58 Å, order 1.18"], "charges_e": ["Si +0.42"], "dipole_D": 0.54, "symmetry_number": 3}}, "reaction_enthalpy_at_298_K_kJ_mol": {"ωB97M-V": -412.7, "PW6B95-D3(BJ)": -382.3, "PBE0-D3(BJ)": -372.9, "r²SCAN-D4": -336.9, "CCSD(T)": -416.3, "range": "79.4 kJ/mol, 21% of their mean size", "signs": "agree"}, "of_which_zero_point_kJ_mol": 1.6, "reaction_entropy_at_298_K_J_mol_K": -5.9, "ωB97M-V_reaction_free_energy_at_1_bar_kJ_mol": {"100 °C": -410.4, "200 °C": -409.6, "300 °C": -408.7, "400 °C": -407.8}, "paths": [{"whole_spin": "quintet", "tries": 80, "path": "The lowest found. A lower one may exist.", "stages": [{"no_barrier": "On the potential the free reactants can fall together into the products' complex with no barrier. ωB97X-D3(BJ) single points at 18 places on that approach, from -188 to -436 kJ/mol over those molecules in their lowest spins, show none over 4 kJ/mol, though one between two of them wouldn't show, and that functional and basis tend to bind more than ωB97M-V does."}], "lowest_complexes_found": [{"what": "the products' complex", "enthalpy_over_the_free_reactants_at_298_K_kJ_mol": {"ωB97M-V": -447.9, "PW6B95-D3(BJ)": -416.8, "PBE0-D3(BJ)": -404.6, "r²SCAN-D4": -373.8, "range": "74.1 kJ/mol, 18% of their mean size", "signs": "agree"}, "entropy_at_298_K_J_mol_K": -153.1, "parting": ["Ru–F 4.04 Å, order 0.00"], "forming": ["Si–F 1.57 Å, order 1.23"], "other_bonds_between_the_two": ["Ru–Cl 2.71 Å, order 0.35"], "charge_on_the_first_reactants_atoms_e": -0.34, "spin_on_them": 3.88}, {"what": "the reactants' complex", "enthalpy_over_the_free_reactants_at_298_K_kJ_mol": {"ωB97M-V": -79.4, "PW6B95-D3(BJ)": -76.8, "PBE0-D3(BJ)": -74.4, "r²SCAN-D4": -82.3, "range": "7.9 kJ/mol, 10% of their mean size", "signs": "agree"}, "entropy_at_298_K_J_mol_K": -164.0, "parting": ["Ru–F 1.87 Å, order 0.73"], "forming": ["Si–F 2.59 Å, order 0.09"], "other_bonds_between_the_two": ["Ru–Cl 2.48 Å, order 0.55"], "charge_on_the_first_reactants_atoms_e": -0.22, "spin_on_them": 3.05}]}], "rates": {"no_saddle": "The methods enter only by the reaction's free energy, so their agreement says nothing of the rate's error.", "°C": [100, 200, 300, 400], "log10_rate_constant_cm3_per_molecule_and_s": {"hard spheres": [-9.6, -9.6, -9.5, -9.5]}, "ωB97M-V_log10_chance_per_collision": [0.0, 0.0, 0.0, 0.0], "ωB97M-V_limited_at_300_°C_by": "the reactants' meeting, so this is only a ceiling, and the need to line up can make the real rate far lower"}, "run_times": ["search over shapes, conformers and spins, with the learned potential OrbMol-v2, 4 runs (4 to 6 atoms): 13 to 35 s each on 4 vCPUs (AMD EPYC).", "ωB97X-D3(BJ) relaxations and vibrations, and single points in four functionals, in PySCF, 2 runs (5 to 6 atoms): 4,340 to 4,537 s each on 16 vCPUs (AMD EPYC, Intel Xeon).", "ωB97X-D3(BJ) relaxations and vibrations, and single points in four functionals, in PySCF (4 atoms): 217 s on 4 vCPUs (AMD EPYC).", "ωB97X-D3(BJ) relaxations and vibrations, and single points in four functionals, in PySCF (5 atoms): 98 s on 8 vCPUs (AMD EPYC).", "search for a reaction's path, with the learned potential OrbMol-v2 (10 atoms): 116 s on 16 vCPUs (Intel Xeon).", "ωB97X-D3(BJ) single points along a path, in PySCF (10 atoms): 1,301 s on 16 vCPUs (AMD EPYC).", "ωB97X-D3(BJ) relaxation of a complex, its vibrations, and single points in four functionals, in PySCF, 2 runs (10 atoms): 1,703 to 3,358 s each on 16 vCPUs (AMD EPYC, Intel Xeon).", "CCSD(T) in a triple-zeta basis, and MP2 in that and a quadruple-zeta one, in PySCF (6 atoms): 1,750 s on 16 vCPUs (AMD EPYC).", "CCSD(T) in a triple-zeta basis, and MP2 in that and a quadruple-zeta one, in PySCF, 3 runs (4 to 5 atoms): 212 to 1,692 s each on 8 vCPUs (AMD EPYC)."]}